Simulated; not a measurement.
{"property": "nucleation of a metal on a surface: a small cluster, flat against heaped", "metal": "Bi", "atoms": 4, "substrate": "monolayer 1T-PtSe₂", "series": ["Bi clusters on monolayer 1T-PtSe₂, by the number of atoms", "Clusters of 4 atoms on monolayer 1T-PtSe₂, by the metal", "Clusters of 4 Bi atoms, by the substrate"], "slab": "It's one free-standing layer. Its cell has 48 atoms.", "method": "Plane-wave PAW DFT, with a dipole correction, a 2×2 k-mesh and 0.03 eV of Gaussian smearing, from which the energies are extrapolated to none. r²SCAN+rVV10 (cutoff 570 eV) chose the structures. PBEsol (420 eV) and rev-vdW-DF2 (420 eV) relaxed those again wherever they give a value, with no wider search. Each of these has its own lattice constant. HSE06+D3(BJ) (420 eV) gives single points on r²SCAN+rVV10's structures. In the DFT code each final energy had a search for lower electronic states with collinear spins, which doesn't try every magnetic order. There is no spin–orbit, zero-point or thermal term, and no vibrations were calculated. The free atom is in each method's lowest state, which needn't be the real atom's.", "search": "The learned potentials PET-MAD-S v1.6.0 and PET-OMat-S v1.0.0 (with D3) and a third one relaxed 450 random, grown and altered starts, and any that split or came within 4.3 Å of its periodic image was dropped. r²SCAN+rVV10 at 450 eV on a 1×1 k-mesh shifted off Γ began to relax 18 of their low structures, and went on with 8, of which 4 had the full settings. A potential also chose some of the relaxations' steps, but every structure here ends on DFT's own forces (at most 0.06 eV/Å, or 0.08 in the other relaxed methods).", "definitions": "A cluster is heaped if an atom sits on top of others, or stands over 1.2 Å above one and clearly further from the slab, so an upright one counts. Any other is called flat, and can be tilted, puckered or even three-dimensional. Either may be a saddle. One under which a bond of the slab has parted counts apart, as reacted. Reactions, alloying and defects weren't searched for. But for their difference, the energies are of the lower of flat and heaped, and a positive binding is a gain.", "known_errors": "This method missed our own marks against measurements. In r²SCAN+rVV10, dimers' binding on metals had a median error of 47% (0.09 eV; always guessing the measured median gives 34%), too strong in 6 of 14, with the right sign in 10 of 11 changes over 0.1 eV. Lone atoms' binding, nearly all on metals, had a median error of 26% (0.53 eV; always guessing the measured median gives 15%), too strong in 21 of 26, with the right sign in 48 of 62 changes over 0.1 eV. Whether the flat cluster of six is the lower gave the observed wetting in 50 of 59 pairs, and wrongly said 'wets' in 9 and 'does not wet' in 0, while guessing that metals alone are wetted gets 50. No nitride, silica or passivated face was among these. A search of twice the effort from another seed, on 25 random pairs of this sort, ended over 0.1 eV lower for 8 of 129 structures and as much higher for 1 (by at most 1.2 eV, or 11% of that one's binding against free atoms). It found 6 forms that the first hadn't, and missed 3. With a denser mesh (and a metal one layer thicker) or a wider sheet, the binding per atom of 12 clusters of four against free atoms moved by at most 0.09 eV (2%). Heaped less flat moved by at most 0.11 eV (10% of its mean size), but for one case whose new search missed the lowest heap, by 2.0 eV.", "energies_eV": {"heaped less flat, for the whole cluster (positive if flat is lower)": {"r²SCAN+rVV10": -1.36, "PBEsol": -1.22, "rev-vdW-DF2": -1.16, "HSE06+D3(BJ)": -1.22}, "binding per atom, against lone adatoms": {"r²SCAN+rVV10": 1.53, "PBEsol": 1.65, "rev-vdW-DF2": 1.58, "HSE06+D3(BJ)": 1.56}, "binding of the last atom, against a lone adatom": {"r²SCAN+rVV10": 2.58, "PBEsol": 2.6, "rev-vdW-DF2": 2.45}, "binding per atom, against free atoms": {"r²SCAN+rVV10": 2.15, "PBEsol": 2.53, "rev-vdW-DF2": 2.43, "HSE06+D3(BJ)": 2.41}, "binding against two clusters, of 2 and 2 atoms": {"r²SCAN+rVV10": 2.83, "PBEsol": 2.62, "rev-vdW-DF2": 2.46, "HSE06+D3(BJ)": 2.72}}, "agreement_on_the_sign": {"heaped less flat, for the whole cluster (positive if flat is lower)": "all 4 methods agree", "binding per atom, against lone adatoms": "all 4 methods agree"}, "structures_in_r²SCAN+rVV10": {"surface_cell_ang": [[14.74, 0.0], [7.37, 12.76]], "flat": {"shape": "planar", "raised_atoms": 0, "distances_between_neighbours_ang": [2.94, 2.94, 2.94, 3.08], "each_atom's_nearest_in_the_slab_ang": ["Se 3.08, Se 3.45", "Se 3.11, Se 3.45", "Se 3.42", "Se 3.42"], "heights_over_the_clean_slab's_highest_atom_but_H_ang": [2.61, 2.63, 3.22, 3.22], "largest_move_of_a_slab_atom_but_H_ang": 0.05, "bader_charge_e": 0.5, "atoms'_Hirshfeld_moments_muB": [0.4, -0.4, 0.4, -0.4], "moment_of_the_cell_muB": 0.0, "highest_filled_and_lowest_empty_level_on_the_mesh_from_the_vacuum_eV": [-4.81, -4.43], "binding_within_the_cluster_lifted_off_and_frozen_eV": 6.11, "binding_of_that_frozen_cluster_to_the_slab_eV": 1.15, "distance_to_its_periodic_image_ang": 10.8, "atoms_from_its_middle_ang": ["Bi -1.54 1.44 -0.31", "Bi 1.55 1.44 -0.29", "Bi 1.46 -1.44 0.30", "Bi -1.48 -1.44 0.30"], "nearest_slab_atoms_ang": ["Se -0.01 0.75 -2.90", "Se -1.87 -2.48 -2.93", "Se 1.86 -2.48 -2.93", "Se -3.68 0.69 -2.91", "Se 3.67 0.69 -2.91"]}, "heaped": {"shape": "three-dimensional", "raised_atoms": 1, "distances_between_neighbours_ang": [2.99, 2.99, 2.99, 3.0, 3.0, 3.0], "each_atom's_nearest_in_the_slab_ang": ["Se 3.64", "Se 3.64", "Se 5.66", "Se 3.64"], "heights_over_the_clean_slab's_highest_atom_but_H_ang": [3.14, 3.17, 5.61, 3.15], "largest_move_of_a_slab_atom_but_H_ang": 0.05, "bader_charge_e": 0.24, "atoms'_Hirshfeld_moments_muB": [0.0, 0.0, 0.0, 0.0], "moment_of_the_cell_muB": 0.0, "highest_filled_and_lowest_empty_level_on_the_mesh_from_the_vacuum_eV": [-5.31, -4.05], "binding_within_the_cluster_lifted_off_and_frozen_eV": 7.83, "binding_of_that_frozen_cluster_to_the_slab_eV": 0.79, "distance_to_its_periodic_image_ang": 11.8, "atoms_from_its_middle_ang": ["Bi 1.52 0.80 -0.63", "Bi -0.06 -1.73 -0.59", "Bi 0.01 0.02 1.84", "Bi -1.47 0.91 -0.62"], "nearest_slab_atoms_ang": ["Se -0.01 -0.03 -3.82", "Se -1.84 3.16 -3.77", "Se 3.66 -0.04 -3.77", "Se 1.82 3.16 -3.77", "Se -1.86 -3.21 -3.77", "Se -3.69 -0.04 -3.77", "Se 1.83 -3.21 -3.77"]}}, "states_in_HSE06+D3(BJ)": {"flat": {"moment_of_the_cell_muB": 0.0, "highest_filled_and_lowest_empty_level_on_the_mesh_from_the_vacuum_eV": [-4.88, -4.28]}, "heaped": {"moment_of_the_cell_muB": 0.0, "highest_filled_and_lowest_empty_level_on_the_mesh_from_the_vacuum_eV": [-5.47, -3.88]}, "clean slab": {"band_edges_from_the_vacuum_on_a_3x3_mesh_through_Gamma_eV": [-6.08, -4.12]}, "D3's_part_of_heaped_less_flat_which_can_jump_with_coordination_eV": 0.51}, "lone_adatom": {"binding_against_the_free_atom_eV": {"r²SCAN+rVV10": 0.62, "PBEsol": 0.88, "rev-vdW-DF2": 0.86, "HSE06+D3(BJ)": 0.85}, "in_r²SCAN+rVV10": {"each_atom's_nearest_in_the_slab_ang": ["Se 3.07, Se 3.07, Se 3.10"], "heights_over_the_clean_slab's_highest_atom_but_H_ang": [2.29], "largest_move_of_a_slab_atom_but_H_ang": 0.05, "bader_charge_e": 0.34, "atoms'_Hirshfeld_moments_muB": [1.8], "moment_of_the_cell_muB": 3.0, "highest_filled_and_lowest_empty_level_on_the_mesh_from_the_vacuum_eV": [-4.98, -4.57]}}, "free_atom's_unpaired_electrons": {"r²SCAN+rVV10": 3.0, "PBEsol": 3.0, "rev-vdW-DF2": 3.0, "HSE06+D3(BJ)": 3.0}, "clean_slab_in_r²SCAN+rVV10": {"band_edges_from_the_vacuum_on_a_3x3_mesh_through_Gamma_eV": [-5.95, -4.36]}, "other_runs": "Those of the lone adatom, the clean slab and the other references are in this pair's record of two atoms, and each smaller cluster's in its own.", "run_times": ["relaxations with a learned potential, and not DFT, 5 runs (52 atoms): 1 to 11 s each on one shared H100.", "search for a cluster's structures on the learned potential PET-MAD-S v1.6.0 (52 atoms): 215 s on 8 vCPUs (AMD EPYC).", "search for a cluster's structures on the learned potential PET-OMat-S v1.0.0 (52 atoms): 243 s on 8 vCPUs (AMD EPYC).", "r²SCAN+rVV10 points of a first look at a cluster, in the DFT code, 8 runs (52 atoms): 12 to 16 s each on one H100.", "r²SCAN+rVV10 points of a first look at a cluster (first steps chosen on PET-MAD-S v1.6.0, corrected to them), in the DFT code, 7 runs (52 atoms): 18 to 21 s each on one H100.", "r²SCAN+rVV10 points of a first look at a cluster (first steps chosen on PET-OMat-S v1.0.0, corrected to them), in the DFT code, 3 runs (52 atoms): 17 to 20 s each on one H100.", "r²SCAN+rVV10 points that relax a cluster, in the DFT code, 4 runs (52 atoms): 10 to 24 s each on one H100.", "r²SCAN+rVV10 points that relax a cluster (first steps chosen on PET-OMat-S v1.0.0, corrected to them), in the DFT code (52 atoms): 23 s on one H100.", "r²SCAN+rVV10 points that relax a cluster (first steps chosen on PET-MAD-S v1.6.0, corrected to them), in the DFT code, 2 runs (52 atoms): 15 to 27 s each on one H100.", "r²SCAN+rVV10 points that relax a cluster, with the search for lower states, in the DFT code, 3 runs (52 atoms): 34 to 96 s each on one H100.", "r²SCAN+rVV10 points that relax a cluster, with the search for lower states (first steps chosen on PET-MAD-S v1.6.0, corrected to them), in the DFT code (52 atoms): 38 s on one H100.", "PBEsol points that relax a cluster, with the search for lower states, in the DFT code (52 atoms): 37 s on one H100.", "rev-vdW-DF2 points that relax a cluster, with the search for lower states, in the DFT code (52 atoms): 27 s on one H100.", "HSE06+D3(BJ) single point of a cluster on its slab, with the search for lower states, in the DFT code, 2 runs (52 atoms): 47 to 81 s each on one H100.", "r²SCAN+rVV10 single points of a cluster lifted off its slab, with the search for lower states, in the DFT code, 2 runs (4 atoms): 10 to 13 s each on one H100.", "PBEsol points that relax a cluster, with the search for lower states (first steps chosen on PET-MAD-S v1.6.0, corrected to them), in the DFT code (52 atoms): 22 s on one H100.", "rev-vdW-DF2 points that relax a cluster, with the search for lower states (first steps chosen on PET-MAD-S v1.6.0, corrected to them), in the DFT code (52 atoms): 23 s on one H100."]}